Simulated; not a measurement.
{"formula": "Sc2Pt3Si5", "space_group": "Ibam", "property": "orbital make-up of the electronic states", "method": {"name": "r²SCAN, with Löwdin's projections of the states", "program": "our DFT code", "known_error": "In our tests on 61 crystals, our DFT code and VASP agreed within 0.05 eV on a centre and 1 point on a share nine times in ten, but another choice of orbitals often changes a share by 10 to 60% of itself, and typically moves a centre by 0.1 eV, or by 0.3 for an early metal's d and 0.7 for a metal's p."}, "notes": ["Our DFT code projects the states on free atoms' orbitals, made orthogonal by Löwdin's method, and our own script averages over energy, so counts and shares are approximate.", "A shell's centre is the mean energy of the middle 80% of its filled states, over all its element's atoms, and its marks are the means around their 10% and 90% points. Its count includes its share of the bonds, so a formally empty shell has one too.", "Energies are from the Fermi level, and states are counted down to −12 eV, or −17 for Sc 3d and Si 3p. A shell may have gaps between its marks, so its centre is a mean and needn't be a level. Weight in a distant band can pull a mark far out, and the centre too.", "Densities of states are of both spins, and are converged to about 5%, except beside narrow peaks and in dips. Those at the Fermi level are averaged over about 0.1 eV, so beside a steep edge they take in its tail.", "The rest of the states lies in shells that aren't named, such as most elements' outer s, or in no orbital, as between the atoms. Most metals' empty p shells aren't projected on, so their neighbours' counts and shares take in part of that weight.", "The d shell of Sc is wide enough to take in part of the neighbours' states, so its weight in the filled states and at the Fermi level can be too high.", "These states are calculated without spin–orbit coupling, which would split Pt 5d."], "structure": {"cell": {"a": 9.988, "b": 10.94, "c": 5.929}, "sites": [["Sc", "8j", 0.2234, 0.3688, 0], ["Pt", "4a", 0, 0, 0.25], ["Pt", "8j", 0.118, 0.6373, 0], ["Si", "4b", 0.5, 0, 0.25], ["Si", "8g", 0, 0.2299, 0.25], ["Si", "8j", 0.1522, 0.1119, 0]], "relaxed_in": "r²SCAN", "starting_structure": "a guess, made by putting other elements into a known structure and scaling its cell"}, "values": {"filled_shells": {"Sc 3d": {"electrons_per_atom": 1.9, "centre_eV": -2.52, "lower_mark_eV": -7.3, "upper_mark_eV": -0.5}, "Pt 5d": {"electrons_per_atom": 8.9, "centre_eV": -5.31, "lower_mark_eV": -7.5, "upper_mark_eV": -2.8}, "Si 3p": {"electrons_per_atom": 2.9, "centre_eV": -4.86, "lower_mark_eV": -9.2, "upper_mark_eV": -1.3}}, "states_at_the_fermi_level_per_eV_per_atom": 0.26, "mean_states_per_eV_per_atom_in_ranges_from_the_fermi_level": {"−1.5 to 0 eV": 0.33, "−0.3 to 0 eV": 0.25, "0 to 0.3 eV": 0.25, "0 to 1.5 eV": 0.46}, "shares_at_the_fermi_level_percent": {"Sc 3d": 34, "Si 3p": 33, "Pt 5d": 15, "the rest": 18}, "states_at_the_fermi_level_per_eV_per_atom_of_its_element": {"Sc 3d": 0.44, "Pt 5d": 0.13, "Si 3p": 0.17}}, "ground_state": {"method": "r²SCAN", "program": "our DFT code", "energy_above_hull_meV_per_atom": 36, "magnetic_order": "none"}, "notes_on_the_results": {"notes": ["Within 1.5 eV of the Fermi level the density of states, per eV and atom and averaged over about 0.1 eV, is highest (0.97) at the upper end of that range. Within 1.5 eV of the Fermi level it is lowest (0.20) at −0.40 eV."]}, "run_times": {"this_property": ["Our DFT code, r²SCAN single point with density of states (20 atoms, 7×7×7 k-mesh, 13×13×13 k-mesh for the density of states): 1.9 min on 16 vCPUs (Intel Xeon)."]}}